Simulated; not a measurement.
{"formula": "FeNbS5", "space_group": "P2_1/m", "property": "altermagnetism and spin splitting", "method": {"name": "r²SCAN+rVV10", "program": "dft", "known_error": "Its classing of a given order agreed with a second analysis for all 137 antiferromagnets in our tests, so it is as sure as the calculated order and structure."}, "notes": ["These values belong to the calculated collinear order, which may well not be the real one, and another order would have others.", "In the calculated order, spins are opposed in all of the Fe–Fe pairs at 3.09 Å and in none at 3.37 Å. The real crystal's pattern can be another.", "The remaining notes are on the crystal's structure and ground state.", "Without a U, r²SCAN+rVV10 can turn an insulating sulfide or selenide with moments into a metal, as r²SCAN did GaV₄S₈ in our tests, though most such metals had no gap in HSE06 either.", "r²SCAN+rVV10 can give a metal moments that are too large, or that the real one lacks, and can choose the wrong order."], "structure": {"cell": {"a": 8.706, "b": 3.371, "c": 10.166, "beta": 116.69}, "sites": [["Fe", "2e", 0.0731, 0.25, 0.4137], ["Nb", "2e", 0.7751, 0.25, 0.8599], ["S", "2e", 0.0094, 0.25, 0.1301], ["S", "2e", 0.1426, 0.25, 0.6568], ["S", "2e", 0.3454, 0.25, 0.0257], ["S", "2e", 0.4648, 0.25, 0.2529], ["S", "2e", 0.733, 0.25, 0.5918]], "relaxed_in": "r²SCAN+rVV10", "starting_structure": "a guess, made by putting other elements into a known structure and scaling its cell"}, "values": {"is_altermagnet": false, "largest_spin_moment_within_a_sphere_μB": 3.41}, "ground_state": {"method": "r²SCAN+rVV10", "program": "dft", "energy_above_hull_meV_per_atom": 84, "magnetic_order": "antiferromagnetic"}, "notes_on_the_results": {"notes": ["It isn't an altermagnet, since a translation takes one spin's atoms to the other's, which makes the two spins' bands the same at every k-point. None of the orders that were searched is one."]}}